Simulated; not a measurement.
{"formula": "SrCaZnAs2", "space_group": "Cmc2_1", "property": "Seebeck coefficient against doping and temperature", "of": {"carriers": "holes"}, "method": {"name": "Boltzmann equation at a constant relaxation time, on r²SCAN's bands with spin–orbit coupling and without rVV10", "program": "The DFT code and BoltzTraP2 26.3.1", "known_error": "In our tests on 18 doped crystals with gaps under 1 eV in r²SCAN, it missed 76 measured coefficients by 24 μV/K in the median, and nine in ten by under 100. Our checks add no k-points between the lines that a note describes, so a value can occasionally be off by several times what they show, above all where many bands cross near an edge, as in a supercell."}, "notes": ["Each mass is that of one parabolic band with as many holes and the same conductivity or Seebeck coefficient. Those are of the holes alone, and count the undoped crystal's own among them.", "The values without an axis are for grains of all orientations side by side.", "While one sign of carrier conducts, the coefficient depends on how the relaxation time changes with energy, and not on its length. The second set of values has scattering in proportion to the density of states, which in doped crystals missed measurements by more, nearly always falling short, and sometimes had the wrong sign.", "Doping only moves the Fermi level in the static crystal's bands, which is crude at 10²¹ per cm³. Phonon drag and polarons are left out, and whether the crystal can be so doped or so heated isn't calculated."], "caution": "Some of these results are doubtful; see the notes after them.", "values": {"net_doping_per_cm3": [1e+18, 1e+19, 1e+20, 1e+21], "seebeck_coefficient_microvolt_per_K": {"300 K": [406, 222, 96, 35], "600 K": [533, 339, 171, 68], "900 K": [577, 412, 229, 95]}, "seebeck_coefficient_with_scattering_by_density_of_states_microvolt_per_K": {"300 K": [334, 149, 41, 10], "600 K": [441, 248, 89, 20], "900 K": [466, 314, 137, 33]}, "seebeck_coefficient_by_axis_microvolt_per_K": {"a": {"300 K": [405, 221, 97, 35], "600 K": [535, 341, 174, 70], "900 K": [558, 416, 234, 100]}, "b": {"300 K": [428, 240, 96, 37], "600 K": [538, 343, 165, 68], "900 K": [592, 408, 222, 96]}, "c": {"300 K": [397, 214, 95, 35], "600 K": [529, 335, 171, 65], "900 K": [590, 410, 228, 89]}}, "conductivity_over_relaxation_time_1e18_per_ohm_m_s": {"300 K": [0.061, 0.58, 4.9, 32], "600 K": [0.05, 0.49, 4.5, 31], "900 K": [0.044, 0.43, 4.0, 30]}, "conductivity_over_relaxation_time_by_axis_1e18_per_ohm_m_s": {"a": {"300 K": [0.074, 0.7, 5.8, 41], "600 K": [0.061, 0.6, 5.5, 40], "900 K": [0.056, 0.53, 5.0, 39]}, "b": {"300 K": [0.033, 0.33, 3.2, 17], "600 K": [0.03, 0.3, 2.8, 17], "900 K": [0.026, 0.26, 2.4, 17]}, "c": {"300 K": [0.077, 0.71, 5.6, 38], "600 K": [0.059, 0.58, 5.2, 37], "900 K": [0.051, 0.5, 4.7, 35]}}, "undoped_seebeck_coefficient_microvolt_per_K": {"600 K": -217, "900 K": -173}, "undoped_seebeck_coefficient_with_scattering_by_density_of_states_microvolt_per_K": {"600 K": -352, "900 K": -305}, "undoped_seebeck_coefficient_by_axis_microvolt_per_K": {"a": {"600 K": -484, "900 K": -360}, "b": {"600 K": 206, "900 K": 192}, "c": {"600 K": 185, "900 K": 91}}, "undoped_conductivity_over_relaxation_time_1e18_per_ohm_m_s": {"600 K": 0.00028, "900 K": 0.013}, "undoped_conductivity_over_relaxation_time_by_axis_1e18_per_ohm_m_s": {"a": {"600 K": 0.00051, "900 K": 0.024}, "b": {"600 K": 0.00011, "900 K": 0.0047}, "c": {"600 K": 0.00022, "900 K": 0.01}}, "undoped_carriers_of_each_sign_per_cm3": {"600 K": 2200000000000000.0, "900 K": 1.1e+17}, "fermi_level_below_the_valence_band_top_eV": {"300 K": [-0.06, 0.01, 0.12, 0.37], "600 K": [-0.18, -0.06, 0.09, 0.36], "900 K": [-0.34, -0.16, 0.04, 0.34]}, "conductivity_mass_in_electron_masses": {"300 K": [0.46, 0.49, 0.58, 0.88], "600 K": [0.56, 0.57, 0.63, 0.9], "900 K": [0.66, 0.66, 0.7, 0.94]}, "seebeck_mass_in_electron_masses": {"300 K": [0.51, 0.54, 0.74, 1.2], "600 K": [0.68, 0.7, 0.8, 1.2], "900 K": [0.82, 0.82, 0.89, 1.1]}, "highest_power_factor_over_relaxation_time_1e10_W_per_m_K2_s": {"300 K": 4.5, "600 K": 15, "900 K": 28}, "doping_at_that_power_factor_per_cm3": {"300 K": 1e+20, "600 K": 4e+20, "900 K": 6e+20}, "seebeck_coefficient_at_that_power_factor_microvolt_per_K": {"300 K": 88, "600 K": 99, "900 K": 119}, "with_a_coefficient_of_at_least_100_microvolt_per_K": {"highest_power_factor_over_relaxation_time_1e10_W_per_m_K2_s": {"300 K": 4.4, "600 K": 15}, "doping_at_that_power_factor_per_cm3": {"300 K": 9e+19, "600 K": 4e+20}, "seebeck_coefficient_at_that_power_factor_microvolt_per_K": {"300 K": 101, "600 K": 101}}, "gap_of_these_bands_eV": 0.98}, "structure": {"cell": {"a": 4.261, "b": 16.57, "c": 6.993}, "sites": [["Sr", "4a", 0, 0.2024, 0], ["Ca", "4a", 0, 0.025, 0.3083], ["Zn", "4a", 0, 0.408, 0.1511], ["As", "4a", 0, 0.1641, 0.5573], ["As", "4a", 0, 0.44, 0.5195]], "relaxed_in": "r²SCAN+rVV10", "starting_structure": "a guess, made by putting other elements into another crystal's structure, and relaxing or resizing it with learned potentials"}, "ground_state": {"method": "r²SCAN+rVV10", "program": "dft", "energy_above_hull_meV_per_atom": 0, "magnetic_order": "none"}, "notes_on_the_results": {"notes": ["The undoped crystal's own electrons and holes change the coefficient by 10 μV/K or more up to 10¹⁸ per cm³ at 900 K, and the second set's often at heavier doping and lower temperature too. Those values hang on the gap, and on giving electrons and holes the same relaxation time. r²SCAN usually makes a gap too narrow. HSE06 gives these bands a gap of 1.24 eV.", "The bands have a gap of 0.98 eV, against a gap of 1.07 eV without spin–orbit coupling.", "Within 0.3 eV of their top, the valence bands have maxima at Γ (one valley) and at Γ (one valley, 0.08 eV lower).", "The sums count the calculated bands' states within 1.2 eV of the band edges, with BoltzTraP2's limit on the Fermi function's argument (fd._FD_XMAX) set to 60. For the second set, our script finds the mean squared velocity at each energy in bins of 0.005 meV, on up to eight randomly shifted k-meshes.", "BoltzTraP2 interpolated the bands from 347 k-points that symmetry leaves distinct, and misses further points near the edges by about 1 meV. The crystal's lattice planes lie up to 8.3 Å apart, so each k-point near a band edge was put on a line of 12 across the zone, at right angles to those planes. As a check, the sums were repeated with lines of half as many, and with a Fourier series that is smoother from one line to the next, each time with other random shifts. That changes the given tables of Seebeck coefficients and conductivities by 4% or less, with a coefficient's size taken as at least 86 μV/K and at most 500.", "The undoped values hang on the gap, and the coefficient above all on the assumption that electrons and holes have the same relaxation time. At 600 K they hold only for a perfect crystal, since a real one's defects can outnumber so few carriers. At 300 K so few carriers cross the gap that they aren't given.", "The highest power factor is sought among the dopings of 10¹⁷ to 10²¹ per cm³ that give the coefficient the carriers' own sign, and leave the Fermi level within 0.5 eV of the gap. At 300 and 600 K its coefficient is under 100 μV/K in size, so the carriers' own conduction of heat would leave a poor thermoelectric.", "The remaining notes are on the crystal's structure and ground state.", "At its size, the gap in r²SCAN+rVV10 is typically 20 to 40% too narrow, by our tests, and can be under half the real one."]}, "run_times": {"this_property": ["r²SCAN single point, 2 runs (10 atoms): 14 s (48 k-points) and 22 s (162 k-points) on 4 vCPUs (AMD EPYC).", "r²SCAN single point with band energies, 2 runs (10 atoms, 48 k-points): 11 s (bands at 8 k-points) and 29 s (bands at 67 k-points) on 4 vCPUs (AMD EPYC).", "r²SCAN+SOC single point with band energies, 4 runs (10 atoms, 48 k-points): from 14 s (bands at 7 k-points) to 46 s (bands at 90 k-points) on 16 vCPUs (AMD EPYC), summing to 2.1 min.", "r²SCAN+SOC single point with band energies (10 atoms, 48 k-points, bands at 167 k-points): 2.9 min on 16 vCPUs (Intel Xeon).", "BoltzTraP2, band interpolation and Boltzmann transport, 3 runs (10 atoms, 18 bands): from 40 s (347 irreducible k-points) to 57 s (258 irreducible k-points) on 4 vCPUs (AMD EPYC), summing to 2.5 min.", "BoltzTraP2, band interpolation and search for valleys (10 atoms, 18 bands, 186 irreducible k-points): 9 s on 4 vCPUs (AMD EPYC).", "Together these used 96 vCPU-minutes."]}}